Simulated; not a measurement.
{"material": "P6₃mc AlN(10-10) on Pca2₁ HfO₂(100)", "family": "junctions of semiconductors and insulators", "design": {"substrate": "HfO2 Pca2_1", "film": "AlN", "fit": 1}, "method": "One abrupt interface between two stoichiometric slabs in vacuum, at 0 K, with the film strained to the substrate. Indices are on the axes of each space group's standard setting. Each crystal was relaxed beforehand in r²SCAN+rVV10 in VASP. The learned potential PET-MAD ranked its faces and endings, and with D3 chose the arrangement, and but for magnetic metals and some other magnets set the film's thinning and inner displacements and each slab's far face, which DFT holds as they are. r²SCAN+rVV10 in our DFT code (PAW, 480 eV, dipole correction) relaxed up to 6 Å on each side of the interface, and the same atoms of each slab alone, for up to three pairs of endings. The values are those of the pair with the highest work of separation less the cost of its two cuts, which is the potential's less what the bare slabs gain in DFT. Band edges are those of the unstrained bulk crystals in HSE06, plus any spin–orbit shift from r²SCAN in VASP, lined up by the atoms' potentials in each slab's middle, and followed to the interface along any field there.", "check_against_measurements": {"summary": "The valence offsets were compared with published measurements on 103 pairs, whatever face was measured, and the conduction offsets on 40, many of them derived from measured gaps. They were 0.91 and 0.93 eV off (root mean square). Half of the valence offsets were within 0.38 eV, but 19 missed by over 1 eV, and the worst by 3.9 eV. Sorted afterwards, those with a face that is said to be made neutral by a partly filled plane, or with a warning of a field, did no better than predicting no change, and those with a gap of over 6 eV were about 1.2 eV off. The work and the dipole are unchecked. About a fifth of the library was added after this comparison: most of its magnets, ordered alloys and semimetals, every crystal of over 24 atoms, and those with Pr, Nd or a noble gas.", "properties": {"valence offset": {"bar": "missed, with a mean error in a change of 0.92 eV, against a bar of 0.35 and 1.76 for predicting no change", "least_change_taken_as_resolved": "0.95 eV"}, "conduction offset": {"bar": "missed, with a mean error in a change of 0.70 eV, against a bar of 0.35 and 1.42 for predicting no change", "least_change_taken_as_resolved": "0.95 eV"}}}, "warnings": ["Nothing tests how far the two crystals would react in time, or whether this interface could be grown. Other faces, endings or oxygen contents can give very different values."], "caution": "Some of these results are doubtful; see the notes after them.", "substrate": {"formula": "HfO2", "space_group": "Pca2_1", "lattice_lengths_A": [5.223, 5.015, 5.037], "face": "(100)", "cells_in_the_ending": 1, "outer_planes_before_relaxing": "O, O at 0.5 Å, Hf at 1.1 Å, Hf at 1.4 Å (the cut goes through a plane of O₂, and leaves it partly filled, with O)", "on_the_relaxed_bare_face": "each element's outermost atom lies at a depth of 0.0 Å for O and 1.0 Å for Hf", "hse06_gap_eV": 6.04, "r2scan_rvv10_gap_without_spin_orbit_coupling_eV": 4.95, "spin_orbit_coupling_included": true, "bare_ionisation_energy_eV": 9.25, "bare_electron_affinity_eV": 3.21}, "film": {"formula": "AlN", "space_group": "P6_3mc", "lattice_lengths_A": [3.102, 3.102, 4.972], "face": "(10-10)", "cells_in_the_ending": 1, "outer_planes_before_relaxing": "AlN, AlN at 0.9 Å, AlN at 2.7 Å", "on_the_relaxed_bare_face": "each element's outermost atom lies at a depth of 0.0 Å for N and 0.2 Å for Al", "note": "The lattice lengths are the unstrained crystal's, and the bare levels the strained film's.", "hse06_gap_eV": 5.64, "r2scan_rvv10_gap_without_spin_orbit_coupling_eV": 4.88, "spin_orbit_coupling_included": false, "bare_ionisation_energy_eV": 6.85, "bare_electron_affinity_eV": 1.21}, "fit": "5 cells of AlN(10-10) on 3 of HfO₂(100), with [0001] along [010], in 75.8 Å² and 266 atoms; the film is strained by +0.9% and −2.6% in the plane and +0.6% along its normal", "values": {"valence_offset_eV": 1.8, "conduction_offset_eV": 1.41, "work_of_separation_J_per_m2": 2.35, "shortest_distance_across_A": 1.79, "interface_dipole_eV": -0.6, "alignment": "staggered (type II), with the lower conduction edge in HfO₂ and the higher valence edge in AlN"}, "standard_errors": {}, "definitions": {"valence_offset_eV": "The film's valence edge less the substrate's.", "conduction_offset_eV": "The film's conduction edge less the substrate's.", "work_of_separation_J_per_m2": "The energy to part the interface into two relaxed slabs, with the film still strained.", "shortest_distance_across_A": "The shortest distance between an atom of the substrate and one of the film.", "interface_dipole_eV": "How far joining raises the film's levels against the substrate's, from where a common vacuum level puts them."}, "search": ["the learned potential PET-MAD, with D3's dispersion, relaxed 32 placings, and has a work of separation of 2.36 J/m² for this one", "HfO₂ ends, before relaxing and in one cell of its face, in O, O at 0.5 Å, Hf at 1.1 Å, Hf at 1.4 Å (the cut goes through a plane of O₂, and leaves it partly filled, with O)", "AlN ends, before relaxing and in one cell of its face, in AlN, AlN at 0.9 Å, AlN at 2.7 Å"], "other_endings": [], "bonding": "shortest distance across 1.79 Å (Al–O, the film's atom first); contacts within 1.17 times their covalent radii and 0.7 Å of both atoms' shortest: Al–O 6.6 per nm² at 1.79–1.86 Å, N–Hf 5.3 per nm² at 2.21–2.28 Å, Al–Hf 1.3 per nm² at 2.90 Å", "structure": {"cell_A": [[5.015, 0.0, 0.0], [0.0, 15.111, 0.0], [0.0, 0.0, 50.4]], "symbols": "O O Hf Hf O O O O Hf Hf O O O O Hf Hf O O O O Hf Hf O O O O Hf Hf O O O O Hf Hf O O O O Hf Hf O O O O Hf Hf O O O O Hf Hf O O O O Hf Hf O O O O Hf Hf O O O O Hf Hf O O O O Hf Hf O O O O Hf Hf O O O O Hf Hf O O O O Hf Hf O O O O Hf Hf O O O O Hf Hf O O O O Hf Hf O O O O Hf Hf O O O O Hf Hf O O Al N Al N Al N Al N Al N Al N Al N Al N Al N Al N Al N Al N Al N Al N Al N Al N Al N Al N Al N Al N Al N Al N Al N Al N Al N Al N Al N Al N Al N Al N Al N Al N Al N Al N Al N Al N Al N Al N Al N Al N Al N Al N Al N Al N Al N Al N Al N Al N Al N Al N Al N Al N Al N Al N Al N Al N Al N Al N Al N Al N Al N Al N Al N Al N Al N Al N Al N Al N Al N Al N", "substrate_atoms": 126, "positions_from_the_learned_potential_A": [[0.01, 3.82, 6.93], [2.46, 1.13, 7.11], [1.2, 2.53, 7.86], [3.79, 15.06, 8.04], [2.72, 3.43, 8.73], [0.08, 1.29, 8.98], [0.11, 3.79, 9.52], [2.74, 0.84, 9.86], [3.82, 2.52, 10.45], [1.18, 15.08, 10.78], [2.18, 3.27, 11.35], [4.83, 1.26, 11.77], [4.82, 3.77, 12.08], [2.15, 0.69, 12.56], [1.17, 2.52, 13.08], [3.85, 0.0, 13.42], [2.87, 3.21, 13.94], [0.2, 1.26, 14.48], [0.2, 3.78, 14.64], [2.87, 0.69, 15.18], [3.85, 2.52, 15.69], [1.17, 0.0, 16.03], [2.15, 3.21, 16.55], [4.81, 1.26, 17.09], [4.81, 3.78, 17.25], [2.15, 0.69, 17.79], [1.17, 2.52, 18.3], [3.85, 0.0, 18.65], [2.87, 3.21, 19.16], [0.17, 1.24, 19.65], [0.24, 3.73, 20.01], [2.7, 0.83, 20.33], [3.86, 2.4, 20.87], [1.17, 15.09, 21.34], [2.76, 3.65, 21.96], [4.63, 1.02, 22.14], [0.36, 3.57, 23.09], [1.96, 0.89, 23.26], [1.17, 2.31, 24.55], [3.67, 14.89, 23.48], [3.07, 3.51, 24.9], [4.31, 1.2, 24.76], [0.01, 8.85, 6.93], [2.46, 6.16, 7.11], [1.2, 7.57, 7.86], [3.79, 4.99, 8.04], [2.72, 8.47, 8.73], [0.08, 6.32, 8.98], [0.11, 8.83, 9.52], [2.74, 5.88, 9.86], [3.82, 7.55, 10.45], [1.18, 5.01, 10.78], [2.18, 8.31, 11.35], [4.83, 6.3, 11.77], [4.82, 8.81, 12.08], [2.15, 5.73, 12.56], [1.17, 7.56, 13.08], [3.85, 5.04, 13.42], [2.87, 8.25, 13.94], [0.2, 6.3, 14.48], [0.2, 8.82, 14.64], [2.87, 5.73, 15.18], [3.85, 7.56, 15.69], [1.17, 5.04, 16.03], [2.15, 8.25, 16.55], [4.81, 6.3, 17.09], [4.81, 8.82, 17.25], [2.15, 5.73, 17.79], [1.17, 7.56, 18.3], [3.85, 5.04, 18.65], [2.87, 8.25, 19.16], [0.18, 6.27, 19.66], [0.2, 8.81, 19.94], [2.76, 5.85, 20.35], [3.9, 7.49, 20.92], [1.25, 4.97, 21.33], [2.49, 8.66, 21.78], [4.75, 6.04, 22.16], [5.01, 8.56, 22.7], [2.05, 5.89, 23.09], [0.99, 7.22, 24.08], [3.72, 4.75, 23.49], [2.47, 8.43, 24.53], [4.2, 6.29, 24.71], [0.01, 13.89, 6.93], [2.46, 11.2, 7.11], [1.2, 12.61, 7.86], [3.79, 10.03, 8.04], [2.72, 13.51, 8.73], [0.08, 11.36, 8.98], [0.11, 13.87, 9.52], [2.74, 10.92, 9.86], [3.82, 12.59, 10.45], [1.18, 10.05, 10.78], [2.18, 13.34, 11.35], [4.83, 11.33, 11.77], [4.82, 13.85, 12.08], [2.15, 10.77, 12.56], [1.17, 12.6, 13.08], [3.85, 10.08, 13.42], [2.87, 13.29, 13.94], [0.2, 11.34, 14.48], [0.2, 13.85, 14.64], [2.87, 10.77, 15.18], [3.85, 12.6, 15.69], [1.17, 10.08, 16.03], [2.15, 13.29, 16.55], [4.81, 11.34, 17.09], [4.81, 13.85, 17.25], [2.15, 10.77, 17.79], [1.17, 12.6, 18.3], [3.85, 10.08, 18.65], [2.87, 13.29, 19.16], [0.15, 11.33, 19.69], [0.23, 13.84, 19.95], [2.71, 10.93, 20.37], [3.86, 12.56, 20.92], [1.1, 10.12, 21.29], [2.67, 13.8, 21.96], [4.57, 11.17, 22.27], [0.2, 13.64, 22.67], [1.89, 11.03, 23.09], [0.54, 12.16, 24.13], [3.39, 9.68, 23.39], [3.76, 13.29, 24.74], [4.31, 10.7, 24.83], [1.79, 14.43, 43.26], [3.54, 14.43, 43.47], [4.14, 12.92, 42.68], [1.02, 12.92, 42.6], [1.68, 12.92, 40.77], [3.56, 12.92, 40.81], [4.16, 11.41, 39.9], [1.05, 11.41, 39.89], [1.66, 14.43, 38.11], [3.56, 14.43, 38.11], [4.17, 12.92, 37.19], [1.05, 12.92, 37.18], [1.66, 12.92, 35.4], [3.56, 12.92, 35.41], [4.17, 11.41, 34.49], [1.05, 11.41, 34.48], [1.66, 14.43, 32.7], [3.56, 14.43, 32.71], [4.17, 12.92, 31.79], [1.05, 12.92, 31.78], [1.67, 12.94, 29.99], [3.56, 12.94, 30.02], [4.19, 11.43, 29.12], [1.06, 11.45, 29.1], [1.68, 14.44, 27.16], [3.57, 14.49, 27.31], [4.15, 12.98, 26.47], [1.03, 12.89, 26.2], [1.79, 2.35, 43.26], [3.54, 2.34, 43.47], [4.14, 0.83, 42.68], [1.02, 0.83, 42.6], [1.68, 0.83, 40.77], [3.56, 0.83, 40.81], [4.16, 14.43, 39.9], [1.05, 14.43, 39.89], [1.66, 2.35, 38.11], [3.56, 2.35, 38.11], [4.17, 0.83, 37.19], [1.05, 0.83, 37.18], [1.66, 0.83, 35.4], [3.56, 0.83, 35.41], [4.17, 14.43, 34.49], [1.05, 14.43, 34.48], [1.66, 2.35, 32.7], [3.56, 2.35, 32.71], [4.17, 0.83, 31.79], [1.05, 0.83, 31.78], [1.66, 0.81, 30.0], [3.55, 0.82, 30.03], [4.18, 14.44, 29.1], [1.06, 14.43, 29.01], [1.64, 2.35, 27.43], [3.52, 2.32, 27.44], [4.29, 0.89, 26.52], [1.16, 0.93, 26.4], [1.79, 5.37, 43.26], [3.54, 5.37, 43.47], [4.14, 3.86, 42.68], [1.02, 3.86, 42.6], [1.68, 3.86, 40.77], [3.56, 3.86, 40.81], [4.16, 2.35, 39.9], [1.05, 2.35, 39.89], [1.66, 5.37, 38.11], [3.56, 5.37, 38.11], [4.17, 3.86, 37.19], [1.05, 3.86, 37.18], [1.66, 3.86, 35.4], [3.56, 3.86, 35.41], [4.17, 2.35, 34.49], [1.05, 2.35, 34.48], [1.66, 5.37, 32.7], [3.56, 5.37, 32.71], [4.17, 3.86, 31.79], [1.05, 3.86, 31.78], [1.64, 3.88, 30.01], [3.54, 3.87, 30.03], [4.16, 2.35, 29.17], [1.03, 2.34, 29.16], [1.57, 5.31, 27.17], [3.46, 5.33, 27.31], [4.01, 3.78, 26.47], [0.86, 3.71, 26.34], [1.79, 8.39, 43.26], [3.54, 8.39, 43.47], [4.14, 6.88, 42.68], [1.02, 6.88, 42.6], [1.68, 6.88, 40.77], [3.56, 6.88, 40.81], [4.16, 5.37, 39.9], [1.05, 5.37, 39.89], [1.66, 8.39, 38.11], [3.56, 8.39, 38.11], [4.17, 6.88, 37.19], [1.05, 6.88, 37.18], [1.66, 6.88, 35.4], [3.56, 6.88, 35.41], [4.17, 5.37, 34.49], [1.05, 5.37, 34.48], [1.66, 8.39, 32.7], [3.56, 8.39, 32.71], [4.17, 6.88, 31.79], [1.05, 6.88, 31.78], [1.65, 6.86, 29.97], [3.56, 6.87, 30.0], [4.14, 5.36, 29.08], [1.02, 5.35, 29.02], [1.71, 8.38, 27.22], [3.6, 8.38, 27.26], [4.19, 6.81, 26.44], [1.06, 6.87, 26.31], [1.79, 11.41, 43.26], [3.54, 11.41, 43.47], [4.14, 9.9, 42.68], [1.02, 9.9, 42.6], [1.68, 9.9, 40.77], [3.56, 9.9, 40.81], [4.16, 8.39, 39.9], [1.05, 8.39, 39.89], [1.66, 11.41, 38.11], [3.56, 11.41, 38.11], [4.17, 9.9, 37.19], [1.05, 9.9, 37.18], [1.66, 9.9, 35.4], [3.56, 9.9, 35.41], [4.17, 8.39, 34.49], [1.05, 8.39, 34.48], [1.66, 11.41, 32.7], [3.56, 11.41, 32.71], [4.17, 9.9, 31.79], [1.05, 9.9, 31.78], [1.66, 9.9, 29.97], [3.57, 9.89, 30.0], [4.2, 8.38, 29.07], [1.07, 8.36, 29.07], [1.67, 11.43, 27.29], [3.55, 11.48, 27.37], [4.3, 9.99, 26.53], [1.08, 9.92, 26.57]], "relaxed_positions_A": [[0.01, 3.82, 6.93], [2.46, 1.13, 7.11], [1.2, 2.53, 7.86], [3.79, 15.06, 8.04], [2.72, 3.43, 8.73], [0.08, 1.29, 8.98], [0.11, 3.79, 9.52], [2.74, 0.84, 9.86], [3.82, 2.52, 10.45], [1.18, 15.08, 10.78], [2.18, 3.27, 11.35], [4.83, 1.26, 11.77], [4.82, 3.77, 12.08], [2.15, 0.69, 12.56], [1.17, 2.52, 13.08], [3.85, 0.0, 13.42], [2.87, 3.21, 13.94], [0.2, 1.26, 14.48], [0.2, 3.78, 14.64], [2.87, 0.69, 15.18], [3.85, 2.52, 15.69], [1.17, 0.0, 16.03], [2.15, 3.21, 16.55], [4.81, 1.26, 17.09], [4.81, 3.78, 17.25], [2.15, 0.69, 17.79], [1.17, 2.52, 18.3], [3.85, 0.0, 18.65], [2.87, 3.21, 19.16], [0.17, 1.24, 19.63], [0.24, 3.73, 19.99], [2.72, 0.83, 20.32], [3.88, 2.39, 20.88], [1.19, 15.07, 21.35], [2.76, 3.64, 21.95], [4.64, 0.99, 22.12], [0.34, 3.53, 23.02], [1.97, 0.87, 23.24], [1.19, 2.3, 24.55], [3.68, 14.87, 23.47], [3.08, 3.49, 24.88], [4.31, 1.19, 24.74], [0.01, 8.85, 6.93], [2.46, 6.16, 7.11], [1.2, 7.57, 7.86], [3.79, 4.99, 8.04], [2.72, 8.47, 8.73], [0.08, 6.32, 8.98], [0.11, 8.83, 9.52], [2.74, 5.88, 9.86], [3.82, 7.55, 10.45], [1.18, 5.01, 10.78], [2.18, 8.31, 11.35], [4.83, 6.3, 11.77], [4.82, 8.81, 12.08], [2.15, 5.73, 12.56], [1.17, 7.56, 13.08], [3.85, 5.04, 13.42], [2.87, 8.25, 13.94], [0.2, 6.3, 14.48], [0.2, 8.82, 14.64], [2.87, 5.73, 15.18], [3.85, 7.56, 15.69], [1.17, 5.04, 16.03], [2.15, 8.25, 16.55], [4.81, 6.3, 17.09], [4.81, 8.82, 17.25], [2.15, 5.73, 17.79], [1.17, 7.56, 18.3], [3.85, 5.04, 18.65], [2.87, 8.25, 19.16], [0.18, 6.28, 19.64], [0.2, 8.81, 19.93], [2.76, 5.85, 20.35], [3.91, 7.48, 20.92], [1.26, 4.96, 21.33], [2.5, 8.65, 21.76], [4.75, 6.02, 22.14], [5.02, 8.55, 22.69], [2.06, 5.87, 23.08], [1.02, 7.21, 24.09], [3.73, 4.73, 23.47], [2.54, 8.37, 24.5], [4.23, 6.25, 24.7], [0.01, 13.89, 6.93], [2.46, 11.2, 7.11], [1.2, 12.61, 7.86], [3.79, 10.03, 8.04], [2.72, 13.51, 8.73], [0.08, 11.36, 8.98], [0.11, 13.87, 9.52], [2.74, 10.92, 9.86], [3.82, 12.59, 10.45], [1.18, 10.05, 10.78], [2.18, 13.34, 11.35], [4.83, 11.33, 11.77], [4.82, 13.85, 12.08], [2.15, 10.77, 12.56], [1.17, 12.6, 13.08], [3.85, 10.08, 13.42], [2.87, 13.29, 13.94], [0.2, 11.34, 14.48], [0.2, 13.85, 14.64], [2.87, 10.77, 15.18], [3.85, 12.6, 15.69], [1.17, 10.08, 16.03], [2.15, 13.29, 16.55], [4.81, 11.34, 17.09], [4.81, 13.85, 17.25], [2.15, 10.77, 17.79], [1.17, 12.6, 18.3], [3.85, 10.08, 18.65], [2.87, 13.29, 19.16], [0.16, 11.33, 19.68], [0.23, 13.85, 19.94], [2.72, 10.93, 20.35], [3.87, 12.56, 20.93], [1.11, 10.11, 21.28], [2.68, 13.78, 21.95], [4.57, 11.15, 22.24], [0.22, 13.62, 22.65], [1.89, 11.01, 23.08], [0.55, 12.14, 24.16], [3.39, 9.67, 23.38], [3.77, 13.28, 24.72], [4.3, 10.69, 24.82], [1.8, 14.44, 43.26], [3.54, 14.44, 43.47], [4.14, 12.93, 42.68], [1.03, 12.93, 42.6], [1.68, 12.93, 40.77], [3.56, 12.93, 40.81], [4.16, 11.42, 39.9], [1.05, 11.42, 39.89], [1.67, 14.44, 38.11], [3.56, 14.44, 38.11], [4.17, 12.93, 37.19], [1.06, 12.93, 37.18], [1.67, 12.93, 35.4], [3.56, 12.93, 35.41], [4.17, 11.42, 34.49], [1.06, 11.42, 34.48], [1.67, 14.44, 32.7], [3.56, 14.44, 32.71], [4.17, 12.93, 31.79], [1.06, 12.93, 31.78], [1.67, 12.94, 29.99], [3.57, 12.95, 30.02], [4.19, 11.44, 29.12], [1.07, 11.45, 29.08], [1.68, 14.45, 27.16], [3.58, 14.5, 27.3], [4.16, 12.98, 26.46], [1.04, 12.89, 26.18], [1.8, 2.35, 43.26], [3.54, 2.35, 43.47], [4.14, 0.84, 42.68], [1.03, 0.84, 42.6], [1.68, 0.84, 40.77], [3.56, 0.84, 40.81], [4.16, 14.44, 39.9], [1.05, 14.44, 39.89], [1.67, 2.35, 38.11], [3.56, 2.35, 38.11], [4.17, 0.84, 37.19], [1.06, 0.84, 37.18], [1.67, 0.84, 35.4], [3.56, 0.84, 35.41], [4.17, 14.44, 34.49], [1.06, 14.44, 34.48], [1.67, 2.35, 32.7], [3.56, 2.35, 32.71], [4.17, 0.84, 31.79], [1.06, 0.84, 31.78], [1.67, 0.82, 30.0], [3.56, 0.83, 30.03], [4.18, 14.45, 29.09], [1.07, 14.44, 29.0], [1.65, 2.36, 27.41], [3.53, 2.32, 27.42], [4.3, 0.9, 26.5], [1.18, 0.93, 26.37], [1.8, 5.37, 43.26], [3.54, 5.37, 43.47], [4.14, 3.86, 42.68], [1.03, 3.86, 42.6], [1.68, 3.86, 40.77], [3.56, 3.86, 40.81], [4.16, 2.35, 39.9], [1.05, 2.35, 39.89], [1.67, 5.37, 38.11], [3.56, 5.37, 38.11], [4.17, 3.86, 37.19], [1.06, 3.86, 37.18], [1.67, 3.86, 35.4], [3.56, 3.86, 35.41], [4.17, 2.35, 34.49], [1.06, 2.35, 34.48], [1.67, 5.37, 32.7], [3.56, 5.37, 32.71], [4.17, 3.86, 31.79], [1.06, 3.86, 31.78], [1.65, 3.89, 30.0], [3.54, 3.87, 30.03], [4.16, 2.36, 29.16], [1.03, 2.35, 29.15], [1.57, 5.32, 27.16], [3.47, 5.33, 27.3], [4.03, 3.79, 26.45], [0.87, 3.72, 26.3], [1.8, 8.4, 43.26], [3.54, 8.39, 43.47], [4.14, 6.88, 42.68], [1.03, 6.88, 42.6], [1.68, 6.88, 40.77], [3.56, 6.88, 40.81], [4.16, 5.37, 39.9], [1.05, 5.37, 39.89], [1.67, 8.4, 38.11], [3.56, 8.4, 38.11], [4.17, 6.88, 37.19], [1.06, 6.88, 37.18], [1.67, 6.88, 35.4], [3.56, 6.89, 35.41], [4.17, 5.37, 34.49], [1.06, 5.37, 34.48], [1.67, 8.4, 32.7], [3.56, 8.4, 32.71], [4.17, 6.88, 31.79], [1.06, 6.88, 31.78], [1.66, 6.87, 29.97], [3.56, 6.88, 29.99], [4.14, 5.36, 29.08], [1.02, 5.35, 29.01], [1.72, 8.4, 27.21], [3.62, 8.39, 27.24], [4.19, 6.81, 26.42], [1.06, 6.89, 26.29], [1.8, 11.42, 43.26], [3.54, 11.42, 43.47], [4.14, 9.91, 42.68], [1.03, 9.91, 42.6], [1.68, 9.91, 40.77], [3.56, 9.91, 40.81], [4.16, 8.4, 39.9], [1.05, 8.4, 39.89], [1.67, 11.42, 38.11], [3.56, 11.42, 38.11], [4.17, 9.91, 37.19], [1.06, 9.91, 37.18], [1.67, 9.91, 35.4], [3.56, 9.91, 35.41], [4.17, 8.4, 34.49], [1.06, 8.4, 34.48], [1.67, 11.42, 32.7], [3.56, 11.42, 32.71], [4.17, 9.91, 31.79], [1.06, 9.91, 31.78], [1.67, 9.9, 29.97], [3.58, 9.9, 29.99], [4.2, 8.39, 29.06], [1.08, 8.38, 29.05], [1.69, 11.42, 27.27], [3.57, 11.49, 27.36], [4.32, 9.99, 26.52], [1.11, 9.93, 26.5]], "largest_force_eV_per_A": 0.037}, "notes_on_the_results": {"warnings": ["HfO₂'s bare levels, and so the dipole, are those of its partly filled plane, and may be far from a real surface's. So may the line-up, where the crystals hardly bond.", "Alone, the slab of HfO₂ has rearranged, moving an atom of O by 2.4 Å. Its bare levels are that slab's, and the work is measured against it."]}, "run_times": ["structure search with the learned potential PET-MAD and D3 (266 atoms): 927 s on 16 vCPUs (AMD EPYC).", "r²SCAN+rVV10 potentials and edges of a bulk crystal in our DFT code, 2 runs (4 to 12 atoms): 4 to 10 s each on 16 vCPUs (AMD EPYC, Intel Xeon).", "HSE06 band edges of a bulk crystal in our DFT code, 2 runs (4 to 12 atoms): 8 to 11 s each on 16 vCPUs (AMD EPYC, Intel Xeon).", "r²SCAN+rVV10 relaxation of a slab in our DFT code, 3 runs (126 to 266 atoms): 125 to 2,061 s each on 16 vCPUs (AMD EPYC).", "r²SCAN+rVV10 single point of a slab in our DFT code, 3 runs (126 to 266 atoms): 44 to 425 s each on 16 vCPUs (AMD EPYC)."]}